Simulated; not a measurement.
{"film": "amorphous In–Ga–Zn oxide (In:Ga:Zn = 1:3:2)", "defect": "one added F", "series": "Added F atoms in amorphous In–Ga–Zn oxide (In:Ga:Zn = 1:3:2), from site to site", "method": "Plane-wave PAW DFT in our DFT code, at the one k-point (¼, ¼, ¼) and at the film's own fixed lattice. r²SCAN found the structures, with the middle of a smooth cutoff at 330 eV in the searches and then at 540 eV. HSE06, DD-PBE0 and HISS are single points at those structures, at 510 eV. DD-PBE0 has 1/ε∞ = 0.294 of exact exchange, by the film's calculated ε∞, and HISS is a double range-separated hybrid. An even number of electrons was relaxed without spin, and then tested for a lower magnetic state in r²SCAN, but not in the hybrids. \"HSE06, relaxed\" is no single point, but has each structure converged again in HSE06. At each charge DFT relaxed starting structures about the site. Where a first round of those gave a form of the wanted sort, with an even number of electrons, a learned potential proposed more. The lowest form of that sort was taken, which needn't be the lowest in the cell. Where hops were searched, it then settled, step by step, into any lower minimum that it reaches with its charge kept, either over less than 0.2 eV or, if that minimum is no hop away, by a way no higher than its lowest hop. The film wasn't annealed about it. Only the ion F⁻ was searched, between the film's atoms or in the place of an O that it pushes out. The first starts lay within about 3.5 Å of the chosen O, and were followed wherever they relaxed to. A hop moves the defect by over 1.5 Å, or changes which anions are bonded to each other. It keeps its charge all the way, and in r²SCAN has a barrier back of at least 0.15 eV. Ways on which the charge leaves for a band weren't aimed at, and don't count. A move of under 2.5 Å counts only if the ion both loses a metal and gains one. Changing places with an O was hardly searched. A hop may only cross the void that it's in, and leaving that can take several times as much, so the lowest doesn't show how mobile it is. A hop's barrier is r²SCAN's highest saddle over the start, with no zero-point energy or correction for images. Where it has several, those within 0.1 eV of that one were tested too, and some lower ones, as where its prefactor is large. Its rate adds the waiting time over any of them that lengthens the wait by a quarter or more in some method. An untested one may still be the slowest. A rate is along that one way, and counts no time in any minimum but the start. A hop's end may fall further. A single hop may be undone, so these aren't the activation energies of diffusion. Climbing-image nudged elastic bands (NEBs) ran towards the likeliest neighbouring minima. A saddle was sought at each hump, and any that converged was relaxed down both sides, until saddles, or NEBs with no hump, joined the two ends, or a few rounds had run. The lowest hops found are given, with each sort of end in turn. Rates are from harmonic transition-state theory with quantum modes and no thermal expansion, times Skodje and Truhlar's tunnelling factor for a parabolic barrier. A prefactor is one saddle's rate divided by exp(−barrier/kT), so it includes the zero-point energy, which the barrier leaves out. Every method's rate has r²SCAN's prefactor, in which any other mode within 15 cm⁻¹ of zero counts as 15. The modes are the whole cell's, at the lower cutoff. Structures and charges are r²SCAN's. A way that was still unjoined after a few rounds of NEBs was dropped, unless those put it under every joined hop, in which case more were run. In, Ga and Zn count as bonded to O, F or N within 2.65, 2.35 and 2.5 Å, and to Cl within 0.35 more. Two anions are bonded within 2.1 Å, or 2.3 with Cl. A metal's count of O leaves out an added O₂. Its bond to O is broken or made if it passes that length by 0.15 Å on both sides.", "film's_making": "The film is modelled by 8 cubic, periodic and stoichiometric cells of 168 atoms, with no surface and no hydrogen of their own. A learned potential cooled each from a melt, at 10 K/ps from 1,900 to 700 K, at no pressure. r²SCAN relaxed the cells to zero pressure, though a cube keeps a shear stress of about 1 GPa, and aged them: it put a vacancy (neutral, and +2) or a proton at each O, or a hydride beside each metal atom, relaxed, undid that and relaxed again, and kept any form that was over 0.04 eV lower with no O–O or metal–metal bond. A wider search can still find lower ones. A sputtered or ALD film isn't made so, and its structure may differ.", "known_errors": "At 14 sites of seven such defects in two compositions, r²SCAN's search was repeated with about twice the starts and paths. Two, of F and Cl in an O's place, found lower starts and hadn't ended. Of the others' 14 lowest barriers, eight stayed within 0.05 eV, and six fell, by 3 to 23%, so a lower hop is often missed. Converged again in cells four times as large, in r²SCAN at the lower cutoff, 13 barriers moved by 0.06 eV (root mean square; 4% of their mean), and one of them by about 20%. Another, which moves 26 atoms, didn't converge there. At the same structures, 94 r²SCAN barriers, none of them O₂'s, differed in VASP by 0.05 eV (root mean square; 4% of their mean), and the oxide ion's by 9%. Against the RPA at the same structures, 131 barriers of F, Cl, N₂ and the oxide ion differed by 8% in r²SCAN, 4% in HSE06, 5% in DD-PBE0 and 14% in HISS (root mean squares, over their mean of 1.3 eV). These defects' prefactors weren't tested, and nor was the harmonic approximation.", "lab_check": "We know of no measured barrier or rate that is surely this defect's, so these values are unchecked.", "cell": {"atoms": "In12 Ga36 Zn24 O96", "side_Å": 12.78, "film's_density_g/cm³": 5.48}, "site": "cell 3, site 142, an O that was chosen at random, apart from its cell's others", "charges": [{"charge": "−1", "start": {"it_is": "a fluoride ion", "its_anions": [{"atom": "F", "its_metals_(and_how_many_O_each_has)": "Ga at 2.00 Å (5 O), In at 2.24 Å (5 O)", "Bader_charge_e": -0.8}]}, "search": "42 relaxations at neighbouring places, 37 NEBs and 30 saddles, some of which may be the same", "hops": [{"hop": "F moves to another place", "its_move_Å": 1.52, "its_metals": {"kept": "In", "lost": "Ga", "gained": "GaZn"}, "saddles_on_the_way": 3, "at_the_highest": "a rearrangement on the way", "film's_change": {"furthest_move": "F by 1.52 Å", "move_over_0.5_Å": "1 F and 4 O", "bonds_broken": "1 In–O, 1 Ga–O and 3 Zn–O", "bonds_made": "1 In–O and 1 Zn–O"}, "saddle": {"its_unstable_mode_moves_most": "O", "its_anions": [{"atom": "F", "its_metals_(and_how_many_O_each_has)": "Zn at 2.02 Å (4 O), Ga at 2.02 Å (4 O)", "Bader_charge_e": -0.81}], "moving_O's_metals": "Ga at 1.85 Å (5 O), Zn at 1.93 Å (4 O), Ga at 2.33 Å (4 O)", "atoms_within_3.5_Å_of_the_moving_O_xyz": "O 0.00 0.00 0.00; Ga -0.62 -1.36 1.08; Zn -1.36 1.14 -0.77; Ga 1.40 -1.10 -1.50; Ga 1.11 1.35 1.94; O 0.33 -0.25 2.69; O 2.62 -0.90 -0.18; O 0.59 -0.20 -2.89; O -1.51 -2.62 -0.07; O 0.73 -2.78 1.18; O -0.63 2.43 -1.92; O 1.89 2.49 0.66; O -3.06 0.86 0.44; O 0.41 -2.63 -1.86; O -2.08 -1.16 2.27; O -2.64 0.27 -2.21", "imaginary_wavenumber_cm⁻¹": 120}, "end": {"it_is": "a fluoride ion", "its_anions": [{"atom": "F", "its_metals_(and_how_many_O_each_has)": "Ga at 2.18 Å (5 O), In at 2.25 Å (5 O), Zn at 2.34 Å (4 O)", "Bader_charge_e": -0.82}]}, "end_over_the_start_eV": {"r²SCAN": 0.29, "HSE06": 0.3, "DD-PBE0": 0.29, "HISS": 0.27, "HSE06, relaxed": 0.31}, "barrier_eV": {"r²SCAN": 0.82, "HSE06": 0.86, "DD-PBE0": 0.86, "HISS": 0.85, "HSE06, relaxed": 0.85}, "barrier's_range_across_methods": {"eV": 0.04, "percent_of_their_mean": 4}, "zero-point_change_eV": -0.02, "rates": {"100 °C": {"prefactor_THz": 68.0, "log10_of_the_rate_per_second": {"r²SCAN": 2.7, "HSE06": 2.3, "DD-PBE0": 2.2, "HISS": 2.3, "HSE06, relaxed": 2.3}, "range_in_decades": 0.5}, "250 °C": {"prefactor_THz": 69.0, "log10_of_the_rate_per_second": {"r²SCAN": 5.9, "HSE06": 5.6, "DD-PBE0": 5.6, "HISS": 5.6, "HSE06, relaxed": 5.6}, "range_in_decades": 0.4}, "400 °C": {"prefactor_THz": 69.0, "log10_of_the_rate_per_second": {"r²SCAN": 7.7, "HSE06": 7.4, "DD-PBE0": 7.4, "HISS": 7.4, "HSE06, relaxed": 7.4}, "range_in_decades": 0.3}}}, {"hop": "F moves to another place", "its_move_Å": 4.25, "its_metals": {"kept": "none", "lost": "InGa", "gained": "InGa"}, "saddles_on_the_way": 3, "film's_change": {"furthest_move": "F by 4.25 Å", "move_over_0.5_Å": "1 F and 3 O", "bonds_broken": "1 Ga–O and 1 Zn–O", "bonds_made": "1 In–O"}, "saddle": {"its_unstable_mode_moves_most": "F", "its_anions": [{"atom": "F", "its_metals_(and_how_many_O_each_has)": "In at 2.03 Å (5 O)", "Bader_charge_e": -0.79}], "atoms_within_3.5_Å_of_the_moving_F_xyz": "F 0.00 0.00 0.00; In -0.17 -1.96 -0.50; O -0.79 1.40 1.81; O 0.48 -0.72 -2.44; In -1.88 1.91 0.11; O 1.42 1.78 -1.67; O 0.31 -1.31 2.49; O -1.81 1.17 -1.84; O -2.22 -1.64 -0.68; O 1.88 -2.21 0.11; Ga 2.08 0.12 -2.18; Ga -1.02 0.05 3.03; Ga -2.62 -0.51 -2.02; In -0.17 1.69 -2.95", "imaginary_wavenumber_cm⁻¹": 88}, "end": {"it_is": "a fluoride ion", "its_anions": [{"atom": "F", "its_metals_(and_how_many_O_each_has)": "Ga at 1.97 Å (5 O), In at 2.19 Å (5 O)", "Bader_charge_e": -0.79}]}, "end_over_the_start_eV": {"r²SCAN": 1.06, "HSE06": 1.07, "DD-PBE0": 1.04, "HISS": 0.95, "HSE06, relaxed": 1.07}, "barrier_eV": {"r²SCAN": 1.5, "HSE06": 1.54, "DD-PBE0": 1.55, "HISS": 1.54, "HSE06, relaxed": 1.54}, "barrier's_range_across_methods": {"eV": 0.04, "percent_of_their_mean": 3}, "zero-point_change_eV": -0.01, "rates": {"100 °C": {"prefactor_THz": 240.0, "log10_of_the_rate_per_second": {"r²SCAN": -5.9, "HSE06": -6.5, "DD-PBE0": -6.5, "HISS": -6.5, "HSE06, relaxed": -6.4}, "range_in_decades": 0.6}, "250 °C": {"prefactor_THz": 260.0, "log10_of_the_rate_per_second": {"r²SCAN": -0.1, "HSE06": -0.4, "DD-PBE0": -0.5, "HISS": -0.5, "HSE06, relaxed": -0.4}, "range_in_decades": 0.4}, "400 °C": {"prefactor_THz": 280.0, "log10_of_the_rate_per_second": {"r²SCAN": 3.2, "HSE06": 2.9, "DD-PBE0": 2.9, "HISS": 2.9, "HSE06, relaxed": 2.9}, "range_in_decades": 0.3}}}], "barriers_of_the_other_hops_that_were_found,_in_r²SCAN_at_the_lower_cutoff_eV": [1.63, 1.88, 2.38], "notes": ["While its hops were searched, it settled 0.06 eV under the first search's lowest form, in r²SCAN, and they start from there."]}], "note_on_the_runs": "A run of rough relaxations has up to four, with the time of all and the steps of the longest.", "run_times": ["rough r²SCAN relaxations of a search, in our DFT code, 12 runs (169 atoms): 190 to 1,082 s each on 4 vCPUs (AMD EPYC, AMD EPYC 9755, Intel Xeon).", "rough r²SCAN bands, with their saddles and descents, in our DFT code, 37 runs (169 atoms): 476 to 9,412 s each on 4 vCPUs (AMD EPYC, AMD EPYC 9755, Intel Xeon).", "r²SCAN saddle search and single point, in our DFT code, 2 runs (169 atoms): 225 to 335 s each on 8 vCPUs (AMD EPYC, Intel Xeon).", "single points in HSE06, DD-PBE0, HISS, with the search for lower states, in our DFT code, 4 runs (169 atoms): 38 to 39 s each on one H100.", "HSE06 saddle search and single point, in our DFT code, 2 runs (169 atoms): 34 to 35 s each on one H100.", "r²SCAN relaxation and single point, in our DFT code, 2 runs (169 atoms): 202 to 349 s each on 8 vCPUs (AMD EPYC 9755, Intel Xeon).", "HSE06 relaxation and single point, in our DFT code, 2 runs (169 atoms): 22 to 23 s each on one H100.", "the whole cell's rough r²SCAN force constants, by finite differences, in our DFT code, 3 runs (169 atoms): 200 to 204 s each on one H100."]}